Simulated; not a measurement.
{"formula": "Ba2MgSb2", "space_group": "Ibam", "property": "band gap", "method": {"name": "HSE06, without phonons or spin–orbit coupling, but for the values that name the coupling", "program": "dft", "known_error": "In our tests on 150 semiconductors to which it gave 1 to 4 eV, HSE06 missed the measured gap by 0.3 eV on average, and was up to about 1 eV too narrow in ionic ones."}, "notes": ["The change that spin–orbit coupling makes to the gap is from HSE06 made self-consistent with it.", "In our tests on 16 gaps under 4 eV, HSE06 with the coupling was 0.2 eV narrower than measured on average, and it can be 1 eV narrower in an ionic crystal.", "Coordinates of k are in the reciprocal axes of the conventional cell."], "structure": {"cell": {"a": 7.424, "b": 14.312, "c": 7.047}, "sites": [["Ba", "8j", 0.1887, 0.3589, 0], ["Mg", "4a", 0, 0, 0.25], ["Sb", "8j", 0.2141, 0.1128, 0]], "relaxed_in": "r²SCAN+rVV10", "starting_structure": "a guess, made by putting other elements into another crystal's structure, and relaxing or resizing it with learned potentials"}, "values": {"band_gap_eV": 1.17, "gap_type": "direct", "valence_top_at": "zone-boundary point k = (0, 1, 0)", "conduction_bottom_at": "zone-boundary point k = (0, 1, 0)", "least_direct_gap_eV": 1.17, "band_gap_with_spin_orbit_eV": 1.05, "gap_type_with_spin_orbit": "indirect", "least_direct_gap_with_spin_orbit_eV": 1.15}, "ground_state": {"method": "r²SCAN+rVV10", "program": "dft", "energy_above_hull_meV_per_atom": 0, "band_gap_eV": 0.91, "band_gap_with_spin_orbit_eV": 0.84, "magnetic_order": "none"}, "run_times": {"this_property": ["HSE06 single point with band energies (10 atoms, 48 k-points, bands at 5 k-points): 36 s on 16 vCPUs (AMD EPYC).", "HSE06 single point (10 atoms, 16 k-points): 11 s on 16 vCPUs (AMD EPYC).", "HSE06+SOC single point (10 atoms, 16 k-points): 49 s on 16 vCPUs (AMD EPYC).", "Together these used 26 vCPU-minutes."]}}